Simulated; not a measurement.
{"formula": "Ba2Cu", "space_group": "C2/m", "property": "plasma frequency and Fermi velocity", "method": {"name": "r²SCAN", "program": "The DFT code and BoltzTraP2 26.3.1", "known_error": "In our tests on 28 metals, its plasma frequencies missed the measured ones by 13% in the median and were mostly too high, most of all in the magnets Fe and FeSn, at 1.7 and 2.6 times the measured."}, "notes": ["BoltzTraP2 interpolated the bands from 1700 irreducible k-points. The sums over the Fermi surface are at 300 K, without spin–orbit coupling. The plasma frequency is Drude's, unscreened. All electrons are taken to have one mean free path λ, which isn't calculated. Correlations that make electrons heavier are left out.", "These are the figures of the magnetic order that is given, and can change much with that order."], "caution": "The crystal's structure or ground state is in some doubt; see the notes after the results.", "values": {"plasma_frequency_eV": 2.26, "rms_fermi_velocity_1e5_m_per_s": 3.05, "resistivity_times_mean_free_path_1e-16_ohm_m2": 31.2, "lowest_plasma_frequency_eV": 2.07, "highest_plasma_frequency_eV": 2.51, "resistivity_times_mean_free_path_along_best_axis_1e-16_ohm_m2": 25.8, "resistivity_times_mean_free_path_along_worst_axis_1e-16_ohm_m2": 35.8, "spin_polarisation_of_current_percent": -1}, "structure": {"cell": {"a": 15.134, "b": 4.442, "c": 10.145, "beta": 130.25}, "sites": [["Ba", "4i", 0.085, 0, 0.4009], ["Ba", "4i", 0.3262, 0, 0.9219], ["Cu", "4i", 0.4047, 0, 0.3475]], "relaxed_in": "r²SCAN", "starting_structure": "a guess, made by putting other elements into a known structure and scaling its cell"}, "ground_state": {"method": "r²SCAN", "program": "dft", "energy_above_hull_meV_per_atom": 56, "magnetic_order": "ferromagnetic", "kind_of_order_is_decided_in_this_method": false}, "notes_on_the_results": {"notes": ["The plasma frequency is 2.51 eV at 10° from the normal to the bc plane, 2.19 at 10° from c and 2.07 along b, with a root mean square of 2.26.", "The resistivity times λ is 25.8 × 10⁻¹⁶ Ω m² at 10° from the normal to the bc plane, 33.9 at 10° from c and 35.8 along b, with a harmonic mean of 31.2.", "The mean plasma frequency is 1.60 eV for the majority spin and 1.61 eV for the minority spin, which add in squares. In these sums the two spins have 0.51 and 0.41 states per eV and atom, with root-mean-square velocities of 2.88 and 3.24 × 10⁵ m/s. With one relaxation time, the current's spin polarisation is 1%, in favour of the minority spin.", "The remaining notes are on the crystal's structure and ground state.", "Another structure of this formula, one built by analogy with a form of Ca₂Cu, in space group Pnma, lies 42 meV per atom below the crystal.", "The magnetic order is undecided, since no order with opposed spins was tried. DFT often gives a metal weak moments that the real one lacks, so this one's may not be real."]}, "run_times": {"this_property": ["r²SCAN single point with band energies, 8 runs (6 atoms, 375 k-points, spin-polarised): from 31 s (bands at 88 k-points) to 79 s (bands at 574 k-points) on 16 vCPUs, summing to 8.2 min.", "BoltzTraP2, band interpolation and Boltzmann transport, 4 runs (6 atoms, 11 bands): from 3 s (88 irreducible k-points) to 13 s (1,700 irreducible k-points) on 4 vCPUs (AMD EPYC), summing to 23 s.", "Together these used 2.2 vCPU-hours."]}}